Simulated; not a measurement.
{"formula": "V6InSb", "space_group": "Pm-3", "property": "magnetic ordering temperature, exchange couplings and magnons", "method": {"name": "r²SCAN linear response, with a classical Monte Carlo", "program": "The DFT code and UppASD 6.0.2"}, "notes": ["The spins are turned slightly, with all the electrons free to relax, and the energy is mapped on E = −Σ J e·e over pairs of unit vectors, so a positive J favours parallel spins.", "The model leaves out anisotropy, which can hold a collinear order against a small gain.", "The Curie–Weiss temperature is much rougher than an ordering temperature, and can have the wrong sign where couplings compete.", "A coupling's neighbours are the number of such pairs that an atom of its first site has, on average.", "The values leave out spin–orbit coupling.", "The remaining notes are on the crystal's structure and ground state.", "r²SCAN can give a metal moments that are too large, or that the real one lacks, and can choose the wrong order.", "r²SCAN's large moments on V made several metals' volumes over 5% too large in our tests."], "caution": "Some of these results are doubtful; see the notes after them.", "structure": {"cell": {"a": 5.021}, "sites": [["V", "6f", 0.2518, 0, 0.5], ["In", "1a", 0, 0, 0], ["Sb", "1b", 0.5, 0.5, 0.5]], "relaxed_in": "r²SCAN", "starting_structure": "a guess, made by putting other elements into a known structure and scaling its cell"}, "values": {"neel_temperature_K": null, "mean_field_temperature_K": null, "curie_weiss_temperature_K": -2500, "model_keeps_the_order": false, "magnon_bandwidth_meV": null, "mean_spins_with_what_they_induce_μB": {"V": 1.68}, "chief_couplings": [{"pair": "V–V", "distance_Å": 2.49, "neighbours": 1, "spins": "opposed", "J_meV": -130.7}, {"pair": "V–V", "distance_Å": 2.53, "neighbours": 1, "spins": "opposed", "J_meV": -112.9}, {"pair": "V–V", "distance_Å": 3.07, "neighbours": 8, "spins": "half opposed", "J_meV": {"from": -51.1, "to": -17.0}}, {"pair": "V–V", "distance_Å": 4.69, "neighbours": 4, "spins": "half opposed", "J_meV": -5.9}, {"pair": "V–V", "distance_Å": 4.69, "neighbours": 2, "spins": "opposed", "J_meV": -3.6}, {"pair": "V–V", "distance_Å": 4.69, "neighbours": 2, "spins": "parallel", "J_meV": 1.2}, {"pair": "V–V", "distance_Å": 4.71, "neighbours": 8, "spins": "half opposed", "J_meV": {"from": -4.2, "to": 3.7}}, {"pair": "V–V", "distance_Å": 5.02, "neighbours": 4, "spins": "parallel", "J_meV": -5.9}, {"pair": "V–V", "distance_Å": 5.02, "neighbours": 2, "spins": "parallel", "J_meV": 2.7}, {"pair": "V–V", "distance_Å": 5.62, "neighbours": 1, "spins": "opposed", "J_meV": -7.9}, {"pair": "V–V", "distance_Å": 5.62, "neighbours": 1, "spins": "opposed", "J_meV": -5.9}, {"pair": "V–V", "distance_Å": 5.62, "neighbours": 2, "spins": "opposed", "J_meV": -0.3}]}, "ground_state": {"method": "r²SCAN", "program": "dft", "energy_above_hull_meV_per_atom": null, "magnetic_order": "antiferromagnetic"}, "notes_on_the_results": {"notes": ["The state that began with all its spins parallel has moments of quite other sizes, and lies 49 meV per spin above this order in r²SCAN, which is far less than in the model. So its spins don't follow the model, and none of these values can be relied on.", "In this calculation it is a metal.", "All of one atom's couplings add up to: V +342 meV. In such a sum each counts as positive where it favours this order. The model fades them out between 7 and 14 Å, and each sum is of the faded ones, though the chief couplings are given whole. Pairs that the crystal's symmetry relates have different couplings in this order, which no Heisenberg model on a rigid lattice would give. One cause may be that the order strains the cell, so that the pairs' lengths differ from those listed by up to 0.08 Å. The couplings are therefore averaged for all but the magnons, and then add up to: V +259 meV. In the model, parallel spins lie 453 meV per spin above this order, with the structure held.", "Cooled in UppASD, the model ends in a spiral or canted state, 1.0 meV per spin below this order. That gain is 0.8% of the cooled state's energy. In that state the V–V pairs at 3.07 Å that are opposed in this order have a mean cosine of 0.00, and the V–V pairs at 3.07 Å that are parallel in this order have a mean cosine of 0.00.", "In a classical Monte Carlo (UppASD) the cooled state orders at 130 K, against 1010 K in mean field. Since that state isn't the collinear order that was calculated, neither of its temperatures is given as a value. Couplings from small turns may not hold so far from the calculated order, so they suggest only that turning some spins would lower it.", "The response is on a k-mesh of 256 points, with a smearing of 0.05 eV. The DFT code warned that this smearing is too wide for a gap on that mesh, so the couplings may be far from those at 0 K. The DFT code warned that this mesh is coarse for partly filled bands, so the couplings may be far off.", "The remaining notes are on the crystal's structure and ground state.", "The energy above the hull isn't given, since it didn't pass our checks.", "In its magnetic order, a distortion strains the crystal by up to 0.3% and shifts atoms by up to 0.04 Å, which is averaged out in the structure that is given."]}, "run_times": {"this_property": ["r²SCAN single point (8 atoms, 108 k-points, spin-polarised, light settings): 8 s on 4 vCPUs (AMD EPYC).", "r²SCAN single point with exchange couplings (8 atoms, 256 k-points, spin-polarised): 1.8 min on 16 vCPUs (Intel Xeon).", "UppASD, classical Heisenberg Monte Carlo temperature scan with the model's ground state and spin waves (6 spins and 1,554 couplings per cell, supercells of some thousands of spins): 12 min on 2 vCPUs (AMD EPYC).", "Together these used 53 vCPU-minutes."]}}